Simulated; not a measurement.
{"material": "I4/mmm Ba₂ZrS₄(001) on P6₃mc CdS(11-20)", "family": "junctions of semiconductors and insulators", "design": {"substrate": "CdS", "film": "Ba2ZrS4", "fit": 1}, "method": "One abrupt interface between two stoichiometric slabs in vacuum, at 0 K, with the film strained to the substrate. Indices are on the axes of each space group's standard setting. Each crystal was relaxed beforehand in r²SCAN+rVV10 in VASP. The learned potential PET-MAD ranked its faces and endings, and with D3 chose the arrangement, and but for magnetic metals and some other magnets set the film's thinning and inner displacements and each slab's far face, which DFT holds as they are. r²SCAN+rVV10 in our DFT code (PAW, 480 eV, dipole correction) relaxed up to 6 Å on each side of the interface, and the same atoms of each slab alone, for up to three pairs of endings. The values are those of the pair with the highest work of separation less the cost of its two cuts, which is the potential's less what the bare slabs gain in DFT. Band edges are those of the unstrained bulk crystals in HSE06, plus any spin–orbit shift from r²SCAN in VASP, lined up by the atoms' potentials in each slab's middle, and followed to the interface along any field there.", "check_against_measurements": {"summary": "The valence offsets were compared with published measurements on 103 pairs, whatever face was measured, and the conduction offsets on 40, many of them derived from measured gaps. They were 0.91 and 0.93 eV off (root mean square). Half of the valence offsets were within 0.38 eV, but 19 missed by over 1 eV, and the worst by 3.9 eV. Sorted afterwards, those with a face that is said to be made neutral by a partly filled plane, or with a warning of a field, did no better than predicting no change, and those with a gap of over 6 eV were about 1.2 eV off. The work and the dipole are unchecked. About a fifth of the library was added after this comparison: most of its magnets, ordered alloys and semimetals, every crystal of over 24 atoms, and those with Pr, Nd or a noble gas.", "properties": {"valence offset": {"bar": "missed, with a mean error in a change of 0.92 eV, against a bar of 0.35 and 1.76 for predicting no change", "least_change_taken_as_resolved": "0.95 eV"}, "conduction offset": {"bar": "missed, with a mean error in a change of 0.70 eV, against a bar of 0.35 and 1.42 for predicting no change", "least_change_taken_as_resolved": "0.95 eV"}}}, "known_limit": "Our DFT code often warns that a k-mesh, which is shifted off Γ, lacks the crystal's symmetry. For 107 bulk crystals with that warning, the HSE06 gaps were within 0.1 eV of VASP's. Its effect on the slabs is untested.", "warnings": ["Nothing tests how far the two crystals would react in time, or whether this interface could be grown. Other faces, endings or oxygen contents can give very different values."], "substrate": {"formula": "CdS", "space_group": "P6_3mc", "lattice_lengths_A": [4.149, 4.149, 6.761], "face": "(11-20)", "cells_in_the_ending": 1, "outer_planes_before_relaxing": "Cd₂S₂, Cd₂S₂ at 2.1 Å", "on_the_relaxed_bare_face": "each element's outermost atom lies at a depth of 0.0 Å for S and 0.6 Å for Cd", "hse06_gap_eV": 2.19, "r2scan_rvv10_gap_without_spin_orbit_coupling_eV": 1.59, "spin_orbit_coupling_included": true, "bare_ionisation_energy_eV": 6.67, "bare_electron_affinity_eV": 4.48}, "film": {"formula": "Ba2ZrS4", "space_group": "I4/mmm", "lattice_lengths_A": [4.958, 4.958, 15.764], "face": "(001)", "cells_in_the_ending": 1, "outer_planes_before_relaxing": "S, Ba at 0.3 Å, ZrS₂ at 2.6 Å", "on_the_relaxed_bare_face": "each element's outermost atom lies at a depth of 0.0 Å for S, 0.4 Å for Ba and 2.5 Å for Zr", "note": "The lattice lengths are the unstrained crystal's, and the bare levels the strained film's.", "hse06_gap_eV": 1.36, "r2scan_rvv10_gap_without_spin_orbit_coupling_eV": 0.9, "spin_orbit_coupling_included": true, "bare_ionisation_energy_eV": 4.88, "bare_electron_affinity_eV": 3.52}, "fit": "2 cells of Ba₂ZrS₄(001) on 1 of CdS(11-20), with [110] along [0001], in 48.6 Å² and 78 atoms; the film is strained by +2.5% and −3.6% in the plane and +0.5% along its normal", "values": {"valence_offset_eV": -0.29, "conduction_offset_eV": -1.12, "work_of_separation_J_per_m2": 0.89, "shortest_distance_across_A": 2.63, "interface_dipole_eV": -2.09, "alignment": "staggered (type II), with the lower conduction edge in Ba₂ZrS₄ and the higher valence edge in CdS"}, "standard_errors": {}, "definitions": {"valence_offset_eV": "The film's valence edge less the substrate's.", "conduction_offset_eV": "The film's conduction edge less the substrate's.", "work_of_separation_J_per_m2": "The energy to part the interface into two relaxed slabs, with the film still strained.", "shortest_distance_across_A": "The shortest distance between an atom of the substrate and one of the film.", "interface_dipole_eV": "How far joining raises the film's levels against the substrate's, from where a common vacuum level puts them."}, "search": ["the learned potential PET-MAD, with D3's dispersion, relaxed 32 placings, and has a work of separation of 0.90 J/m² for this one", "CdS ends, before relaxing and in one cell of its face, in Cd₂S₂, Cd₂S₂ at 2.1 Å", "Ba₂ZrS₄ ends, before relaxing and in one cell of its face, in S, Ba at 0.3 Å, ZrS₂ at 2.6 Å"], "other_endings": [], "bonding": "shortest distance across 2.63 Å (S–Cd, the film's atom first); contacts within 1.17 times their covalent radii and 0.7 Å of both atoms' shortest: S–Cd 4.1 per nm² at 2.63 Å, Ba–S 4.1 per nm² at 2.99 Å", "structure": {"cell_A": [[6.761, 0.0, 0.0], [0.0, 7.187, 0.0], [0.0, 0.0, 53.76]], "symbols": "Cd Cd S S Cd Cd S S Cd Cd S S Cd Cd S S Cd Cd S S Cd Cd S S Cd Cd S S Cd Cd S S Cd Cd S S S Ba Zr S S Ba S S Ba Zr S S Ba S S Ba Zr S S Ba S S Ba Zr S S Ba S S Ba Zr S S Ba S S Ba Zr S S Ba S", "substrate_atoms": 36, "positions_from_the_learned_potential_A": [[6.43, 4.38, 7.45], [3.05, 2.8, 7.45], [4.12, 4.92, 6.83], [0.74, 2.27, 6.83], [6.75, 1.17, 8.95], [3.37, 6.02, 8.95], [4.19, 1.24, 9.05], [0.81, 5.95, 9.05], [6.74, 4.77, 11.14], [3.36, 2.42, 11.14], [4.19, 4.81, 11.07], [0.81, 2.37, 11.07], [0.0, 1.2, 13.17], [3.38, 5.99, 13.17], [4.22, 1.2, 13.17], [0.84, 5.99, 13.17], [0.0, 4.79, 15.24], [3.38, 2.4, 15.24], [4.22, 4.79, 15.24], [0.84, 2.4, 15.24], [0.0, 1.2, 17.32], [3.38, 5.99, 17.32], [4.22, 1.2, 17.32], [0.84, 5.99, 17.32], [0.03, 4.8, 19.42], [3.41, 2.39, 19.42], [4.25, 4.78, 19.35], [0.87, 2.41, 19.35], [0.03, 1.21, 21.42], [3.41, 5.98, 21.41], [4.25, 1.19, 21.48], [0.87, 6.01, 21.48], [0.04, 4.76, 23.52], [3.42, 2.43, 23.52], [4.27, 4.8, 23.44], [0.89, 2.4, 23.44], [0.48, 5.39, 46.93], [0.49, 1.8, 46.5], [0.48, 5.4, 44.38], [2.17, 0.0, 44.35], [5.55, 0.0, 44.35], [0.48, 1.8, 42.1], [0.48, 5.39, 41.76], [0.48, 1.8, 39.02], [0.48, 5.4, 38.68], [0.48, 1.8, 36.43], [5.56, 0.0, 36.43], [2.17, 0.0, 36.43], [0.48, 5.4, 34.17], [0.48, 1.8, 33.84], [0.48, 5.39, 31.09], [0.48, 1.8, 30.76], [0.48, 5.39, 28.52], [5.56, 3.59, 28.44], [2.17, 3.6, 28.44], [0.47, 1.67, 26.33], [0.54, 5.61, 25.93], [3.86, 1.79, 46.93], [3.87, 5.39, 46.5], [3.86, 1.8, 44.38], [5.55, 3.6, 44.35], [2.17, 3.59, 44.35], [3.86, 5.4, 42.1], [3.86, 1.8, 41.76], [3.86, 5.39, 39.02], [3.86, 1.8, 38.68], [3.86, 5.4, 36.43], [2.17, 3.6, 36.43], [5.55, 3.6, 36.43], [3.86, 1.8, 34.17], [3.86, 5.39, 33.84], [3.86, 1.8, 31.09], [3.86, 5.4, 30.76], [3.86, 1.8, 28.52], [2.16, 0.01, 28.61], [5.54, 7.18, 28.61], [3.85, 5.52, 26.33], [3.92, 1.57, 25.93]], "relaxed_positions_A": [[6.43, 4.38, 7.45], [3.05, 2.8, 7.45], [4.12, 4.92, 6.83], [0.74, 2.27, 6.83], [6.75, 1.17, 8.95], [3.37, 6.02, 8.95], [4.19, 1.24, 9.05], [0.81, 5.95, 9.05], [6.74, 4.77, 11.14], [3.36, 2.42, 11.14], [4.19, 4.81, 11.07], [0.81, 2.37, 11.07], [0.0, 1.2, 13.17], [3.38, 5.99, 13.17], [4.22, 1.2, 13.17], [0.84, 5.99, 13.17], [0.0, 4.79, 15.24], [3.38, 2.4, 15.24], [4.22, 4.79, 15.24], [0.84, 2.4, 15.24], [0.0, 1.2, 17.32], [3.38, 5.99, 17.32], [4.22, 1.2, 17.32], [0.84, 5.99, 17.32], [0.03, 4.8, 19.4], [3.41, 2.39, 19.4], [4.25, 4.78, 19.36], [0.87, 2.41, 19.36], [0.03, 1.2, 21.41], [3.41, 5.99, 21.41], [4.25, 1.19, 21.48], [0.87, 6.0, 21.48], [0.03, 4.75, 23.5], [3.41, 2.44, 23.5], [4.26, 4.8, 23.45], [0.88, 2.39, 23.45], [0.48, 5.38, 46.96], [0.49, 1.8, 46.53], [0.48, 5.39, 44.41], [2.17, 0.0, 44.37], [5.55, -0.0, 44.37], [0.48, 1.8, 42.12], [0.48, 5.39, 41.79], [0.48, 1.8, 39.04], [0.48, 5.39, 38.71], [0.48, 1.8, 36.46], [5.55, 0.0, 36.45], [2.17, 0.0, 36.45], [0.48, 5.39, 34.2], [0.48, 1.8, 33.87], [0.48, 5.39, 31.12], [0.48, 1.8, 30.79], [0.48, 5.39, 28.53], [5.55, 3.6, 28.47], [2.17, 3.6, 28.47], [0.47, 1.68, 26.32], [0.53, 5.61, 25.94], [3.86, 1.79, 46.96], [3.87, 5.39, 46.53], [3.86, 1.8, 44.41], [5.55, 3.59, 44.37], [2.17, 3.59, 44.37], [3.86, 5.39, 42.12], [3.86, 1.8, 41.79], [3.86, 5.39, 39.04], [3.86, 1.8, 38.71], [3.86, 5.39, 36.46], [2.17, 3.59, 36.45], [5.55, 3.6, 36.45], [3.86, 1.8, 34.2], [3.86, 5.39, 33.87], [3.86, 1.8, 31.12], [3.86, 5.39, 30.79], [3.86, 1.8, 28.53], [2.16, 0.01, 28.62], [5.54, 7.18, 28.62], [3.85, 5.51, 26.32], [3.91, 1.59, 25.94]], "largest_force_eV_per_A": 0.066}, "run_times": ["structure search with the learned potential PET-MAD and D3 (78 atoms): 92 s on 16 vCPUs (AMD EPYC).", "r²SCAN+rVV10 potentials and edges of a bulk crystal in our DFT code, 2 runs (4 to 7 atoms): 5 to 7 s each on 16 vCPUs (AMD EPYC, Intel Xeon).", "HSE06 band edges of a bulk crystal in our DFT code, 2 runs (4 to 7 atoms): 10 to 23 s each on 16 vCPUs (AMD EPYC, Intel Xeon).", "r²SCAN+rVV10 relaxation of a slab in our DFT code, 3 runs (36 to 78 atoms): 16 to 198 s each on 16 vCPUs (AMD EPYC, Intel Xeon).", "r²SCAN+rVV10 single point of a slab in our DFT code, 3 runs (36 to 78 atoms): 32 to 110 s each on 16 vCPUs (Intel Xeon)."]}